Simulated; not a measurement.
{"series": "Ideal strengths of wurtzite BeO", "what_changes": "the load", "about": "These values are gathered from the members' own records, and the series may have further members that aren't given here. A pair of members is compared in the methods that have both. The methods disagree on it if two put it in opposite orders, each by more than any stated margin, and it's otherwise too close to tell if one is within that margin. Signs are counted likewise. A percentage is null where the mean size is within the margin. Agreement between methods doesn't show that they're right.", "quantities": [{"quantity": "the peak stress, in GPa", "methods_and_checks": [{"for": ["tension along [0 0 0 1]", "tension along [1 0 -1 0]", "tension along [2 -1 -1 0]"], "about": "The ideal strength is the first peak of the true stress against the engineering strain, along a path that keeps the cell's periodicity and the symmetry that the load leaves. It is an upper bound for a crystal with no defects, and real ones usually fail far below it. Each functional followed its own path in VASP 6.6.1 (a patched build), but any value of HSE06's is an estimate from a single point. On the cases calculated so far, the main method missed its check against published measurements, most of them taken from abstracts or at second hand: the limit in tension should be at least the strength of the best whiskers, nanowires and sheets, and was 2.4 times that at the median of 31 axes. But it was over 10% below in 5, mostly fcc metals along [1 1 0], whose measurements are themselves doubtful. Over all, the order was right in 84% of the pairs whose measurements differ by over 30%."}, {"for": ["shear on (0 0 0 1) along [1 -1 0 0]", "shear on (0 0 0 1) along [2 -1 -1 0]", "shear on (1 0 -1 0) along [-1 2 -1 0]"], "about": "The ideal strength is the first peak of the true stress against the engineering strain, along a path that keeps the cell's periodicity and the symmetry that the load leaves. It is an upper bound for a crystal with no defects, and real ones usually fail far below it. Each functional followed its own path in VASP 6.6.1 (a patched build), but any value of HSE06's is an estimate from a single point. On the cases calculated so far, the main method missed its check against published measurements, most of them taken from abstracts or at second hand: a crystal's lowest limit in shear differed from the stress at an indenter's first pop-in by 38% (1.9 GPa) at the median of 22 crystals, and was the higher in 12, and the order was right in 83% of the pairs whose measurements differ by over 30%."}], "members": [{"member": "tension along [0 0 0 1]", "r2SCAN": 31.2, "PBEsol": 33.5, "RPBE": 25.8, "HSE06": 32.6}, {"member": "tension along [1 0 -1 0]", "r2SCAN": 38.3, "PBEsol": 39.7, "RPBE": 31.8, "HSE06": 39.2}, {"member": "tension along [2 -1 -1 0]", "note": "In r²SCAN the path becomes unstable at very roughly 20.1% strain and 43.8 GPa, which is 96% of its highest stress, by a long elastic wave that runs along about (0, -1, 0) in x, y and z and moves the atoms along (0, 0, 1), or else by a phonon at Γ, which is imaginary in the same test. The tests place it only between 43.7 and 45.1 GPa. Beyond that the crystal would leave this path. It may fail there, or turn into a less symmetric form that carries more, which wasn't followed.", "r2SCAN": 45.7, "PBEsol": 44.1, "RPBE": 40.0, "HSE06": 46.3}, {"member": "shear on (0 0 0 1) along [1 -1 0 0]", "r2SCAN": 27.5, "PBEsol": 25.5, "RPBE": 25.1, "HSE06": 27.6}, {"member": "shear on (0 0 0 1) along [2 -1 -1 0]", "r2SCAN": 27.8, "PBEsol": 25.6, "RPBE": 25.3, "HSE06": 28.1}, {"member": "shear on (1 0 -1 0) along [-1 2 -1 0]", "r2SCAN": 29.1, "PBEsol": 26.7, "RPBE": 26.5, "HSE06": 29.2}], "agreement": {"margin": 0.2, "all methods": {"on_each_member's_sign": {"agree": 6, "disagree": 0}, "on_each_pair's_order": {"agree": 13, "disagree": 1, "too_close_to_tell": 1}}, "PBEsol against r2SCAN": {"on_each_member's_sign": {"agree": 6, "disagree": 0}, "on_each_pair's_order": {"agree": 14, "disagree": 0, "too_close_to_tell": 1}, "mean_difference": -0.75, "mean_absolute_difference_as_percent_of_the_mean_size": 6.0, "mean_absolute_difference_in_changes_between_members_as_percent_of_their_mean_size": 27.8}, "RPBE against r2SCAN": {"on_each_member's_sign": {"agree": 6, "disagree": 0}, "on_each_pair's_order": {"agree": 13, "disagree": 1, "too_close_to_tell": 1}, "mean_difference": -4.18, "mean_absolute_difference_as_percent_of_the_mean_size": 12.6, "mean_absolute_difference_in_changes_between_members_as_percent_of_their_mean_size": 26.4}, "HSE06 against r2SCAN": {"on_each_member's_sign": {"agree": 6, "disagree": 0}, "on_each_pair's_order": {"agree": 15, "disagree": 0}, "mean_difference": 0.567, "mean_absolute_difference_as_percent_of_the_mean_size": 1.7, "mean_absolute_difference_in_changes_between_members_as_percent_of_their_mean_size": 7.4}}}, {"quantity": "the strain at the peak, in per cent", "methods_and_checks": [{"for": ["tension along [0 0 0 1]", "tension along [1 0 -1 0]", "tension along [2 -1 -1 0]"], "about": "The ideal strength is the first peak of the true stress against the engineering strain, along a path that keeps the cell's periodicity and the symmetry that the load leaves. It is an upper bound for a crystal with no defects, and real ones usually fail far below it. Each functional followed its own path in VASP 6.6.1 (a patched build), but any value of HSE06's is an estimate from a single point. On the cases calculated so far, the main method missed its check against published measurements, most of them taken from abstracts or at second hand: the limit in tension should be at least the strength of the best whiskers, nanowires and sheets, and was 2.4 times that at the median of 31 axes. But it was over 10% below in 5, mostly fcc metals along [1 1 0], whose measurements are themselves doubtful. Over all, the order was right in 84% of the pairs whose measurements differ by over 30%."}, {"for": ["shear on (0 0 0 1) along [1 -1 0 0]", "shear on (0 0 0 1) along [2 -1 -1 0]", "shear on (1 0 -1 0) along [-1 2 -1 0]"], "about": "The ideal strength is the first peak of the true stress against the engineering strain, along a path that keeps the cell's periodicity and the symmetry that the load leaves. It is an upper bound for a crystal with no defects, and real ones usually fail far below it. Each functional followed its own path in VASP 6.6.1 (a patched build), but any value of HSE06's is an estimate from a single point. On the cases calculated so far, the main method missed its check against published measurements, most of them taken from abstracts or at second hand: a crystal's lowest limit in shear differed from the stress at an indenter's first pop-in by 38% (1.9 GPa) at the median of 22 crystals, and was the higher in 12, and the order was right in 83% of the pairs whose measurements differ by over 30%."}], "members": [{"member": "tension along [0 0 0 1]", "r2SCAN": 10.0, "PBEsol": 10.9, "RPBE": 9.4}, {"member": "tension along [1 0 -1 0]", "r2SCAN": 13.2, "PBEsol": 15.0, "RPBE": 12.5}, {"member": "tension along [2 -1 -1 0]", "note": "In r²SCAN the path becomes unstable at very roughly 20.1% strain and 43.8 GPa, which is 96% of its highest stress, by a long elastic wave that runs along about (0, -1, 0) in x, y and z and moves the atoms along (0, 0, 1), or else by a phonon at Γ, which is imaginary in the same test. The tests place it only between 43.7 and 45.1 GPa. Beyond that the crystal would leave this path. It may fail there, or turn into a less symmetric form that carries more, which wasn't followed.", "r2SCAN": 27.5, "PBEsol": 27.5, "RPBE": 25.0}, {"member": "shear on (0 0 0 1) along [1 -1 0 0]", "r2SCAN": 28.0, "PBEsol": 29.8, "RPBE": 29.8}, {"member": "shear on (0 0 0 1) along [2 -1 -1 0]", "r2SCAN": 31.5, "PBEsol": 31.5, "RPBE": 31.5}, {"member": "shear on (1 0 -1 0) along [-1 2 -1 0]", "r2SCAN": 31.5, "PBEsol": 28.0, "RPBE": 28.0}], "agreement": {"margin": 2.0, "all methods": {"on_each_member's_sign": {"agree": 6, "disagree": 0}, "on_each_pair's_order": {"agree": 10, "disagree": 0, "too_close_to_tell": 5}}, "PBEsol against r2SCAN": {"on_each_member's_sign": {"agree": 6, "disagree": 0}, "on_each_pair's_order": {"agree": 10, "disagree": 0, "too_close_to_tell": 5}, "mean_difference": 0.167, "mean_absolute_difference_as_percent_of_the_mean_size": 5.6, "mean_absolute_difference_in_changes_between_members_as_percent_of_their_mean_size": 20.1}, "RPBE against r2SCAN": {"on_each_member's_sign": {"agree": 6, "disagree": 0}, "on_each_pair's_order": {"agree": 11, "disagree": 0, "too_close_to_tell": 4}, "mean_difference": -0.917, "mean_absolute_difference_as_percent_of_the_mean_size": 6.4, "mean_absolute_difference_in_changes_between_members_as_percent_of_their_mean_size": 20.9}}}]}